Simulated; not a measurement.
{"material": "amorphous Al₅₉Si₂₃Y₁₈ oxide", "family": "silicate, aluminate and oxynitride glasses", "design": {"Al": 59, "Mg": 0, "Sr": 0, "La": 0, "Y": 18, "Sc": 0, "Ta": 0, "Ti": 0, "nitrogen": 0}, "nominal_atomic_percent": {"Al": 22.56, "Si": 8.79, "Y": 6.88, "O": 61.76}, "method": "One small cell of this glass, which a learned potential quenched from the melt. r²SCAN in the DFT code relaxed the atoms without spin, in a cell whose volume the potential had set, and HSE06 was run on the result. A gap lies between a cell's highest filled and lowest empty levels at Γ, so tail and defect states count. The formation energy is from the elements' crystals and O₂ and N₂ molecules, with no correction. The quench is many orders of magnitude faster than any real melt's, and the glass has no hydrogen or pores, so a deposited film may be denser or lighter. This composition may crystallise or unmix when it is really melted.", "check_against_measurements": "None of these values has been checked against measurements.", "atoms_in_the_cell": {"Al": 19, "O": 50, "Si": 7, "Y": 5}, "shows_crystalline_order": false, "formation_energy_ev_per_atom": -3.186, "r2scan_gap_ev": 4.844, "hse06_gap_ev": 5.942, "relaxation": {"converged": true, "steps": 8, "energy_change_ev": -0.081, "largest_force_left_ev_per_angstrom": 0.046}, "structure_from_the_learned_potential": {"cubic_cell_side_angstrom": 10.054, "positions_angstrom": {"Al": [[7.164, 2.901, 2.929], [7.535, 1.838, 0.096], [0.768, 1.879, 4.687], [1.753, 4.073, 6.949], [1.365, 6.887, 6.152], [1.955, 4.45, 4.078], [1.943, 8.96, 1.411], [1.173, 9.428, 6.446], [4.022, 8.285, 5.891], [9.102, 0.78, 7.596], [3.939, 2.773, 2.735], [9.278, 0.201, 2.067], [6.501, 9.655, 6.923], [9.783, 3.328, 9.153], [2.923, 0.441, 3.969], [5.049, 4.828, 7.172], [5.738, 0.058, 3.995], [7.142, 7.484, 2.965], [8.361, 0.362, 4.5]], "O": [[0.603, 2.841, 0.536], [5.893, 6.079, 3.075], [6.969, 9.482, 5.256], [9.031, 7.252, 8.212], [2.412, 2.187, 3.645], [4.251, 9.704, 4.938], [7.778, 6.914, 1.395], [4.206, 6.873, 4.959], [3.749, 4.468, 3.861], [5.667, 3.53, 8.118], [9.266, 1.113, 5.863], [1.259, 4.538, 2.483], [7.919, 3.957, 4.097], [3.081, 2.959, 1.172], [0.299, 9.439, 0.942], [7.724, 3.156, 1.22], [1.511, 6.075, 4.626], [8.706, 9.009, 3.245], [0.755, 5.616, 7.22], [1.034, 2.973, 8.056], [5.563, 3.433, 2.447], [8.332, 5.229, 6.472], [9.689, 1.301, 3.389], [5.867, 1.184, 7.003], [5.159, 8.456, 7.271], [7.039, 1.306, 3.667], [5.993, 8.829, 2.776], [1.776, 0.591, 5.389], [3.647, 1.711, 8.279], [1.972, 5.052, 10.016], [7.894, 0.353, 0.955], [8.924, 4.786, 8.992], [1.11, 3.514, 5.36], [8.128, 6.603, 4.242], [1.974, 9.208, 3.138], [5.924, 8.295, 9.731], [8.667, 2.014, 8.806], [0.636, 0.076, 7.966], [3.455, 7.267, 9.089], [5.954, 5.092, 5.461], [5.882, 1.482, 9.666], [3.107, 9.86, 0.519], [3.358, 4.695, 6.792], [0.251, 8.17, 5.591], [4.328, 5.755, 0.914], [2.469, 8.173, 6.681], [5.666, 6.095, 8.236], [4.464, 0.988, 2.912], [2.035, 7.235, 1.301], [7.866, 9.656, 7.99]], "Si": [[5.208, 1.996, 8.208], [5.021, 7.495, 8.654], [2.965, 6.324, 0.317], [1.742, 3.879, 1.109], [9.203, 5.755, 7.747], [7.655, 5.228, 5.018], [4.867, 5.626, 4.235]], "Y": [[1.965, 1.284, 9.375], [0.275, 7.456, 3.472], [6.329, 5.119, 0.996], [8.31, 8.37, 9.819], [5.199, 9.913, 1.02]]}}, "structure_relaxed_by_dft": {"cubic_cell_side_angstrom": 10.054, "positions_angstrom": {"Al": [[7.183, 2.862, 2.949], [7.545, 1.81, 0.113], [0.766, 1.89, 4.664], [1.747, 4.084, 6.925], [1.341, 6.903, 6.135], [1.945, 4.483, 4.055], [1.948, 8.929, 1.419], [1.129, 9.457, 6.433], [4.006, 8.32, 5.916], [9.087, 0.783, 7.617], [3.945, 2.765, 2.728], [9.243, 0.142, 2.099], [6.492, 9.696, 6.942], [9.798, 3.333, 9.147], [2.913, 0.444, 3.965], [5.053, 4.839, 7.164], [5.715, 0.057, 4.001], [7.149, 7.525, 3.001], [8.335, 0.338, 4.535]], "O": [[0.643, 2.832, 0.513], [5.869, 6.119, 3.083], [6.932, 9.465, 5.275], [8.981, 7.245, 8.146], [2.397, 2.188, 3.617], [4.236, 9.736, 4.959], [7.805, 6.929, 1.442], [4.229, 6.897, 5.005], [3.73, 4.511, 3.849], [5.666, 3.575, 8.16], [9.261, 1.072, 5.88], [1.262, 4.546, 2.46], [7.944, 3.964, 4.06], [3.102, 2.96, 1.162], [0.231, 9.24, 1.047], [7.739, 3.118, 1.245], [1.502, 6.105, 4.607], [8.644, 8.993, 3.297], [0.749, 5.63, 7.212], [1.026, 2.975, 8.022], [5.582, 3.413, 2.503], [8.339, 5.156, 6.465], [9.677, 1.268, 3.393], [5.944, 1.263, 6.99], [5.113, 8.553, 7.309], [7.034, 1.281, 3.685], [5.962, 8.835, 2.778], [1.765, 0.612, 5.384], [3.686, 1.717, 8.216], [1.997, 5.045, 10.0], [7.894, 0.314, 0.959], [8.954, 4.801, 9.0], [1.112, 3.533, 5.329], [8.095, 6.599, 4.277], [1.964, 9.198, 3.147], [5.929, 8.264, 9.746], [8.682, 2.013, 8.835], [0.624, 0.075, 7.983], [3.471, 7.263, 9.065], [5.946, 5.055, 5.44], [5.888, 1.481, 9.664], [3.069, 9.883, 0.522], [3.358, 4.69, 6.808], [0.223, 8.184, 5.572], [4.395, 5.7, 0.803], [2.433, 8.2, 6.657], [5.693, 6.165, 8.104], [4.448, 0.977, 2.905], [2.153, 7.214, 1.312], [7.846, 9.67, 8.024]], "Si": [[5.248, 2.03, 8.208], [5.031, 7.511, 8.632], [3.016, 6.297, 0.285], [1.766, 3.878, 1.094], [9.19, 5.747, 7.723], [7.643, 5.206, 5.012], [4.854, 5.648, 4.244]], "Y": [[2.027, 1.323, 9.324], [0.26, 7.478, 3.457], [6.364, 5.102, 1.106], [8.317, 8.325, 9.822], [5.187, 9.903, 1.018]]}}, "run_times": ["a learned potential's quench at 7 K/ps in LAMMPS, 4 melts to a run, 4 runs (400 atoms): 2,677 to 2,931 s each on 4 vCPUs (Intel Xeon).", "a learned potential's quench of 6 small cells in LAMMPS (81 atoms): 241 s on 4 vCPUs (AMD EPYC).", "r²SCAN relaxation, 6 runs (81 atoms): 24 to 74 s each on 16 vCPUs (AMD EPYC, Intel Xeon).", "r²SCAN single point, 6 runs (81 atoms): 6 to 12 s each on 16 vCPUs (AMD EPYC, Intel Xeon).", "HSE06 single point, 6 runs (81 atoms): 11 to 31 s each on 16 vCPUs (AMD EPYC, Intel Xeon)."]}